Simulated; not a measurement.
{"title": "Be (adatom) + In (top layer) → Be (top layer) + In (adatom), on InAs(110)", "sort": "incorporation of an adatom", "process": "epitaxy on InAs from the vapour, or its doping, pretreatment or contamination", "equation": "Be (adatom) + In (top layer) → Be (top layer) + In (adatom)", "surface": "InAs(110): unreconstructed, and the face of cleavage rather than the usual one of growth. It is clean.", "series": [{"series": "incorporation of an adatom, as the dopant changes (its sublattice: cation sites; crystal: InAs; face: (110); cover: none)", "what_changes": "the dopant", "here": "Be"}, {"series": "incorporation of an adatom, as the crystal changes (dopant: Be; its sublattice: cation sites; face: (110); cover: none)", "what_changes": "the crystal", "here": "InAs"}], "method": {"slab": "The slab has 5 atomic layers, and was built at the bulk's r²SCAN+rVV10 lattice constants. Its lowest layer is held, as is the underside's ending of H. The top's reconstruction and cover were chosen, and weren't tested against others. For this record DFT relaxed all but the 24 held atoms of the slab's 73 (BeIn₃₀As₃₀H₁₂), in a periodic cell of 12.90 by 12.17 Å at 90° (1.57 nm²) that is 22.5 Å high.", "dft": "Plane-wave PAW DFT in our DFT code, with a cutoff of 510 eV (around which the plane waves fade out), a 2×2 mesh of k-points shifted from Γ by 0.5 and 0.5 of a step, Gaussian smearing of 0.02 eV and a dipole correction. Structures were converged on r²SCAN+rVV10's own forces, to 0.03 eV/Å unless a doubt says otherwise, by our optimiser, in which a learned potential only chooses the next point. Each energy is then a single point with a search for lower electronic states, magnetic ones included. The values in HSE06-D3(BJ), rev-vdW-DF2, RPBE and ωB97M-V are such single points on r²SCAN+rVV10's structures, and not those methods' own minima or saddles. RPBE has no dispersion term, so can put a state that dispersion binds, as it does a large adsorbed molecule, far too high.", "search": "Where a state's sites or forms were searched, that was done with the potential PET-MAD (PET-MAD-S 1.6, learned from r²SCAN without spin), with D3(BJ) added. DFT relaxed the lowest few, and its lowest is given, passing over any that were seen to have split or swapped atoms. A lower form may exist."}, "known_errors": ["This sort of energy hasn't been checked against measurements.", "On our structures, mostly of non-metals, VASP's single points repeated 133 of r²SCAN+rVV10's barriers to 0.008 eV on average (1% of their mean size), and 159 reaction energies to 0.012 eV (1%). A finer k-mesh moved such values by under 0.01 eV on average (under 1%), and by 0.17 eV at most.", "Energies are electronic ones, extrapolated to no smearing, with no zero-point, thermal or entropy terms and no spin–orbit coupling. They hold for this slab and coverage, and the slab's size wasn't varied for this case."], "values": [{"quantity": "incorporation energy", "definition": "The change in energy as an adatom of Be and one In atom of the top layer swap roles, which is negative where that is favoured. Each adatom is in the lowest place that was found near the site, other than those in which it enters the lattice, which can be lower. No path between the two was calculated.", "eV": {"r²SCAN+rVV10": -1.83, "HSE06-D3(BJ)": -1.82, "rev-vdW-DF2": -1.92, "RPBE": -1.97, "ωB97M-V": -1.52}, "agreement": "The slab's 4 methods with dispersion agree on the sign, and span 0.40 eV, or 22% of r²SCAN+rVV10's value. RPBE, without dispersion, has the same sign as r²SCAN+rVV10."}], "states": {"about": "All of these are r²SCAN+rVV10's, unless a key names another method. An atom's number is its place in the cell, and a bonded neighbour is any atom within about 1.3 times the sum of the covalent radii, which at a saddle can be a mere contact. A slab's gap and edges are those of the whole thin slab at its k-points, surface states and underside included, so they aren't the material's own. Those points omit Γ, so they can overstate even the slab's gap, and serve only to compare states. The dipole is the whole cell's, and is positive where its positive end is on top.", "each": [{"state": "Be as an adatom", "formula": "BeIn₃₀As₃₀H₁₂", "forms_relaxed_by_dft": 2, "bonded_neighbours_Å": {"Be73": "As5 2.04, In8 2.32, In9 3.01", "In8": "Be73 2.32, As20 2.59, As4 2.59"}, "bader_charges_e": {"Be73": 1.39, "In8": -0.02}, "gap_eV": {"r²SCAN+rVV10": 1.66, "HSE06-D3(BJ)": 2.04}, "band_edges_from_the_vacuum_eV": {"r²SCAN+rVV10": {"highest_filled": -5.21, "lowest_empty": -3.55}, "HSE06-D3(BJ)": {"highest_filled": -5.38, "lowest_empty": -3.34}}, "dipole_e_Å": 0.16, "positions_Å": "As4 2.16 4.32 16.27; As5 7.29 3.50 16.52; In8 4.07 6.01 15.80; In9 8.83 5.44 15.60; As20 4.19 7.60 13.77; Be73 6.03 5.10 16.67"}, {"state": "Be in the top layer, and the In atom that it displaced as an adatom nearby", "formula": "BeIn₃₀As₃₀H₁₂", "forms_relaxed_by_dft": 6, "bonded_neighbours_Å": {"In73": "As5 2.86, As4 2.86, In2 3.07", "Be8": "As20 2.18, As5 2.24, As4 2.25"}, "bader_charges_e": {"In73": 0.48, "Be8": 1.58}, "gap_eV": {"r²SCAN+rVV10": 1.41, "HSE06-D3(BJ)": 1.7}, "band_edges_from_the_vacuum_eV": {"r²SCAN+rVV10": {"highest_filled": -5.11, "lowest_empty": -3.7}, "HSE06-D3(BJ)": {"highest_filled": -5.22, "lowest_empty": -3.52}}, "dipole_e_Å": 0.28, "positions_Å": "In2 4.30 -0.35 15.77; As4 2.51 4.53 15.98; As5 6.09 4.53 15.98; Be8 4.30 5.69 15.29; As20 4.30 7.44 13.98; In73 4.30 2.50 16.89"}]}, "run_times": ["relaxations with the learned potential PET-MAD and D3(BJ), 2 runs (73 atoms): 96 to 130 s each on 8 vCPUs (AMD EPYC).", "r²SCAN+rVV10 relaxation in our DFT code, with the learned potential PET-MAD choosing the steps, 8 runs (73 atoms): 64 to 401 s each on 16 vCPUs (AMD EPYC, Intel Xeon).", "r²SCAN+rVV10 single point in our DFT code, with a search for lower electronic states, 8 runs (73 atoms): 101 to 268 s each on 16 vCPUs (AMD EPYC, AMD EPYC 9755, Intel Xeon).", "rev-vdW-DF2 single point in our DFT code, with a search for lower electronic states, 2 runs (73 atoms): 62 to 124 s each on 16 vCPUs (AMD EPYC, AMD EPYC 9755).", "RPBE single point in our DFT code, with a search for lower electronic states, 2 runs (73 atoms): 85 to 225 s each on 16 vCPUs (Intel Xeon, Intel Xeon Platinum 8259CL).", "HSE06-D3(BJ) single point in our DFT code, with a search for lower electronic states, 2 runs (73 atoms): 25 to 26 s each on one H100.", "ωB97M-V single point in our DFT code, with a search for lower electronic states, 2 runs (73 atoms): 64 to 67 s each on one H100."]}